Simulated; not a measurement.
{"formula": "PbBiF7", "space_group": "P2_1", "property": "Bader charges", "method": {"name": "r²SCAN, with Bader's analysis of the density", "program": "our DFT code", "known_error": "In our tests on over 100 crystals, our DFT code's and VASP's mean charges of an element differed by 0.01 e in the median, and by about 0.3 e at most, in perchlorates, where our DFT code's match a calculation with all the electrons."}, "notes": ["Sites are numbered by element in the order of the structure's list, and are given only where an element's atoms differ by 0.05 e or more.", "A Bader charge is not an oxidation state: in a salt it's usually smaller, and in an alloy it also counts how the atoms share the space.", "Our own script averages the atoms' charges, and gives any maximum of the density on a bond between two like atoms of a non-metal or metalloid to those atoms.", "The values leave out spin–orbit coupling.", "The remaining notes are on the crystal's structure and ground state.", "The gap of a halide in r²SCAN is typically 25 to 35% too narrow, by our tests."], "caution": "The crystal's structure or ground state is in some doubt; see the notes after the results.", "structure": {"cell": {"a": 6.22, "b": 5.734, "c": 8.472, "beta": 101.46}, "sites": [["Pb", "2a", 0.196, 0, 0.2753], ["Bi", "2a", 0.3389, 0.9874, 0.8171], ["F", "2a", 0.01, 0.2127, 0.7351], ["F", "2a", 0.0852, 0.6985, 0.7289], ["F", "2a", 0.132, 0.9952, 0.0238], ["F", "2a", 0.2528, 0.9922, 0.5223], ["F", "2a", 0.3636, 0.3175, 0.274], ["F", "2a", 0.4836, 0.8147, 0.2852], ["F", "2a", 0.4535, 0.6761, 0.9731]], "relaxed_in": "r²SCAN", "starting_structure": "a guess, made by putting other elements into another crystal's structure, and relaxing or resizing it with learned potentials"}, "values": {"mean_charges_e": {"Pb": 2.53, "Bi": 2.37, "F": -0.7}, "charges_of_unlike_sites_e": {"F1": -0.69, "F2": -0.7, "F3": -0.69, "F4": -0.69, "F5": -0.7, "F6": -0.69, "F7": -0.75}, "mean_basin_volumes_Å3": {"Pb": 13.1, "Bi": 15.9, "F": 15.9}}, "ground_state": {"method": "r²SCAN", "program": "our DFT code", "energy_above_hull_meV_per_atom": 0, "magnetic_order": "none"}, "notes_on_the_results": {"notes": ["The basins leave out 5% of the cell, where the density is under 0.001 electrons per bohr³.", "The remaining notes are on the crystal's structure and ground state.", "Learned potentials relaxed some other structures of this formula and put them higher, and DFT didn't calculate them, so one may still be lower."]}, "run_times": {"this_property": ["Our DFT code, r²SCAN single point with Bader charges (18 atoms, 150 k-points): 17 s on 16 vCPUs (AMD EPYC)."]}}